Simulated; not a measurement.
{"material": "I4/mmm K₂HgO₂(001) on Fd-3m MgAl₂O₄(100)", "family": "junctions of semiconductors and insulators", "design": {"substrate": "MgAl2O4", "film": "K2HgO2", "fit": 1}, "method": "One abrupt interface between two stoichiometric slabs in vacuum, at 0 K, with the film strained to the substrate. Indices are on the axes of each space group's standard setting. Each crystal was relaxed beforehand in r²SCAN+rVV10 in VASP. The learned potential PET-MAD ranked its faces and endings, and with D3 chose the arrangement, and but for magnetic metals and some other magnets set the film's thinning and inner displacements and each slab's far face, which DFT holds as they are. r²SCAN+rVV10 in our DFT code (PAW, 480 eV, dipole correction) relaxed up to 6 Å on each side of the interface, and the same atoms of each slab alone, for up to three pairs of endings. The values are those of the pair with the highest work of separation less the cost of its two cuts, which is the potential's less what the bare slabs gain in DFT. That pair's bare substrate is then looked up in a table, made once beforehand, of the slabs that this library's calculations relaxed for the same cut of that face. The lowest in the same cell and on the same k-mesh is taken, unless one on another mesh, or in a smaller cell that tiles this one, is clearly lower. Any with more paired anions is passed over. The table's slab is run as it stands, in this cell and on this k-mesh, and here it's 0.81 J/m² lower than the search's own. So the work of separation, the substrate's bare levels and the dipole are that slab's. The bare film is the search's own, and may not be its lowest. The film is then joined to that slab again, as it is wherever under 0.5 J/m² of work is left. On that build the new cell ends 0.13 J/m² below the first, so it's reported, and its positions from the learned potential are that placing's. The single points of both bare slabs are then that build's too, as are the bulk runs that line the slabs up. HSE06's edges are from an earlier build, and keep the places that they have there against the middle of r²SCAN+rVV10's gap. Band edges are those of the unstrained bulk crystals in HSE06, plus any spin–orbit shift, lined up by the atoms' potentials in each slab's middle, and followed to the interface along any field there. The spin–orbit shifts of K₂HgO₂ are from r²SCAN in VASP.", "check_against_measurements": {"summary": "The valence offsets were compared with published measurements on 103 pairs, whatever face was measured, and the conduction offsets on 40, many of them derived from measured gaps. They were 0.91 and 0.93 eV off (root mean square). Half of the valence offsets were within 0.38 eV, but 19 missed by over 1 eV, and the worst by 3.9 eV. Sorted afterwards, those with a face that is said to be made neutral by a partly filled plane, or with a warning of a field, did no better than predicting no change, and those with a gap of over 6 eV were about 1.2 eV off. The work and the dipole are unchecked. About a fifth of the library was added after this comparison: most of its magnets, ordered alloys and semimetals, every crystal of over 24 atoms, and those with Pr, Nd or a noble gas.", "properties": {"valence offset": {"bar": "missed, with a mean error in a change of 0.92 eV, against a bar of 0.35 and 1.76 for predicting no change", "least_change_taken_as_resolved": "0.95 eV"}, "conduction offset": {"bar": "missed, with a mean error in a change of 0.70 eV, against a bar of 0.35 and 1.42 for predicting no change", "least_change_taken_as_resolved": "0.95 eV"}}}, "known_limit": "Our DFT code often warns that a k-mesh, which is shifted off Γ, lacks the crystal's symmetry. For 107 bulk crystals with that warning, the HSE06 gaps were within 0.1 eV of VASP's. Its effect on the slabs is untested.", "warnings": ["Nothing tests how far the two crystals would react in time, or whether this interface could be grown. Other faces, endings or oxygen contents can give very different values."], "caution": "Some of these results are doubtful; see the notes after them.", "substrate": {"formula": "MgAl2O4", "space_group": "Fd-3m", "lattice_lengths_A": [8.062, 8.062, 8.062], "face": "(100)", "cells_in_the_ending": 1, "outer_planes_before_relaxing": "AlO₂, Mg at 1.1 Å, Al₂O₄ at 2.1 Å (the cut goes through a plane of Al₂O₄, and leaves it partly filled, with AlO₂)", "on_the_relaxed_bare_face": "each element's outermost atom lies at a depth of 0.0 Å for O, 1.0 Å for Al and 1.2 Å for Mg", "hse06_gap_eV": 7.27, "r2scan_rvv10_gap_without_spin_orbit_coupling_eV": 6.23, "spin_orbit_coupling_included": false, "bare_ionisation_energy_eV": 8.95, "bare_electron_affinity_eV": 1.68}, "film": {"formula": "K2HgO2", "space_group": "I4/mmm", "lattice_lengths_A": [3.856, 3.856, 13.988], "face": "(001)", "cells_in_the_ending": 1, "outer_planes_before_relaxing": "K, O at 0.4 Å, Hg at 2.4 Å", "on_the_relaxed_bare_face": "each element's outermost atom lies at a depth of 0.0 Å for K, 0.3 Å for O and 2.3 Å for Hg", "note": "The lattice lengths are the unstrained crystal's, and the bare levels the strained film's.", "hse06_gap_eV": 3.28, "r2scan_rvv10_gap_without_spin_orbit_coupling_eV": 2.36, "spin_orbit_coupling_included": true, "bare_ionisation_energy_eV": 4.19, "bare_electron_affinity_eV": 0.91}, "fit": "2 cells of K₂HgO₂(001) on 1 of MgAl₂O₄(100), with [110] along [011], in 32.5 Å² and 93 atoms; the film is strained by +4.5% and +4.5% in the plane and −1.5% along its normal", "values": {"valence_offset_eV": null, "conduction_offset_eV": null, "work_of_separation_J_per_m2": null, "shortest_distance_across_A": null, "interface_dipole_eV": null, "alignment": null}, "standard_errors": {}, "definitions": {"valence_offset_eV": "The film's valence edge less the substrate's.", "conduction_offset_eV": "The film's conduction edge less the substrate's.", "work_of_separation_J_per_m2": "The energy to part the interface into two relaxed slabs, with the film still strained.", "shortest_distance_across_A": "The shortest distance between an atom of the substrate and one of the film.", "interface_dipole_eV": "How far joining raises the film's levels against the substrate's, from where a common vacuum level puts them."}, "search": ["MgAl₂O₄ ends, before relaxing and in one cell of its face, in AlO₂, Mg at 1.1 Å, Al₂O₄ at 2.1 Å (the cut goes through a plane of Al₂O₄, and leaves it partly filled, with AlO₂)", "K₂HgO₂ ends, before relaxing and in one cell of its face, in K, O at 0.4 Å, Hg at 2.4 Å"], "other_endings": [], "bonding": null, "structure": {"cell_A": [[5.7, 0.0, 0.0], [0.0, 5.7, 0.0], [0.0, 0.0, 53.76]], "symbols": "O Al O Mg O O Al Al O O Mg O O Al Al O O Mg O O Al Al O O Mg O O Al Al O O Mg O O Al Al O O Mg O O Al Al O O Mg O O Al Al O O Mg O O Al Al O O Mg O Al O K O Hg O K K O Hg O K K O Hg O K K O Hg O K K O Hg O K K O Hg O K", "substrate_atoms": 63, "positions_from_the_learned_potential_A": [[1.28, 3.2, 7.24], [5.66, 3.94, 7.88], [4.09, 4.57, 7.79], [2.75, 3.1, 8.41], [5.61, 1.12, 9.49], [0.09, 4.37, 9.62], [4.18, 5.61, 9.53], [1.35, 0.05, 9.85], [2.71, 4.44, 9.86], [2.79, 1.27, 9.59], [0.01, 2.7, 10.66], [1.56, 0.08, 11.65], [4.09, 0.01, 11.54], [2.87, 1.45, 11.68], [2.83, 4.28, 11.7], [4.12, 2.85, 11.78], [1.57, 2.84, 11.8], [5.64, 5.7, 12.7], [2.85, 4.12, 13.59], [2.85, 1.58, 13.59], [1.43, 2.85, 13.7], [4.28, 2.85, 13.7], [0.0, 1.58, 13.81], [0.0, 4.12, 13.81], [2.85, 0.0, 14.71], [4.43, 2.85, 15.61], [1.27, 2.85, 15.61], [0.0, 4.28, 15.72], [0.0, 1.43, 15.72], [1.27, 0.0, 15.83], [4.43, 0.0, 15.83], [2.85, 2.85, 16.72], [0.0, 1.27, 17.62], [0.0, 4.43, 17.62], [4.28, 0.0, 17.73], [1.43, 0.0, 17.73], [2.85, 4.43, 17.84], [2.85, 1.27, 17.84], [0.0, 2.85, 18.74], [1.58, 0.0, 19.64], [4.12, 0.0, 19.64], [2.85, 1.43, 19.75], [2.85, 4.28, 19.75], [4.12, 2.85, 19.86], [1.58, 2.85, 19.86], [0.0, 0.04, 20.74], [2.85, 4.09, 21.68], [2.85, 1.58, 21.68], [1.39, 2.8, 21.78], [4.31, 2.8, 21.78], [0.0, 1.63, 21.76], [0.0, 4.18, 21.9], [2.85, 5.69, 22.7], [4.38, 2.93, 23.74], [1.32, 2.93, 23.74], [0.0, 4.32, 23.69], [4.34, 1.47, 24.9], [1.44, 5.49, 24.14], [4.26, 5.49, 24.14], [2.85, 3.84, 24.67], [0.0, 1.56, 25.89], [1.36, 1.47, 24.9], [2.85, 1.97, 25.61], [3.86, 2.89, 46.52], [3.86, 0.04, 46.16], [3.86, 0.03, 44.19], [3.85, 0.03, 42.22], [3.85, 2.88, 41.88], [3.85, 0.03, 39.64], [3.85, 2.88, 39.3], [3.85, 2.88, 37.32], [3.85, 2.88, 35.33], [3.85, 0.03, 34.99], [3.85, 2.88, 32.75], [3.85, 0.03, 32.41], [3.85, 0.03, 30.44], [3.86, 0.04, 28.48], [3.86, 2.89, 28.15], [1.01, 0.04, 46.52], [1.01, 2.89, 46.16], [1.01, 2.89, 44.19], [1.0, 2.88, 42.22], [1.0, 0.03, 41.88], [1.0, 2.88, 39.64], [1.0, 0.03, 39.3], [1.0, 0.03, 37.32], [1.0, 0.03, 35.33], [1.0, 2.88, 34.99], [1.0, 0.03, 32.75], [1.0, 2.88, 32.41], [1.0, 2.88, 30.44], [1.01, 2.89, 28.48], [1.01, 0.04, 28.15]], "relaxed_positions_A": [[1.28, 3.2, 7.24], [5.66, 3.94, 7.88], [4.09, 4.57, 7.79], [2.75, 3.1, 8.41], [5.61, 1.12, 9.49], [0.09, 4.37, 9.62], [4.18, 5.61, 9.53], [1.35, 0.05, 9.85], [2.71, 4.44, 9.86], [2.79, 1.27, 9.59], [0.01, 2.7, 10.66], [1.56, 0.08, 11.65], [4.09, 0.01, 11.54], [2.87, 1.45, 11.68], [2.83, 4.28, 11.7], [4.12, 2.85, 11.78], [1.57, 2.84, 11.8], [5.64, 5.7, 12.7], [2.85, 4.12, 13.59], [2.85, 1.58, 13.59], [1.43, 2.85, 13.7], [4.28, 2.85, 13.7], [0.0, 1.58, 13.81], [0.0, 4.12, 13.81], [2.85, 0.0, 14.71], [4.43, 2.85, 15.61], [1.27, 2.85, 15.61], [0.0, 4.28, 15.72], [0.0, 1.43, 15.72], [1.27, 0.0, 15.83], [4.43, 0.0, 15.83], [2.85, 2.85, 16.72], [0.0, 1.27, 17.62], [0.0, 4.43, 17.62], [4.28, 0.0, 17.73], [1.43, 0.0, 17.73], [2.85, 4.43, 17.84], [2.85, 1.27, 17.84], [0.0, 2.85, 18.74], [1.58, 0.0, 19.64], [4.12, 0.0, 19.64], [2.85, 1.43, 19.75], [2.85, 4.28, 19.75], [4.12, 2.85, 19.86], [1.58, 2.85, 19.86], [-0.0, 0.05, 20.74], [2.85, 4.09, 21.67], [2.85, 1.58, 21.69], [1.39, 2.81, 21.78], [4.31, 2.81, 21.79], [0.0, 1.64, 21.77], [0.0, 4.18, 21.9], [2.84, 5.69, 22.7], [4.38, 2.93, 23.75], [1.33, 2.95, 23.76], [-0.0, 4.34, 23.7], [4.33, 1.45, 24.89], [1.43, 5.51, 24.14], [4.25, 5.49, 24.13], [2.86, 3.87, 24.72], [-0.01, 1.53, 25.88], [1.36, 1.5, 24.89], [2.85, 1.98, 25.62], [3.85, 2.87, 46.46], [3.86, 0.02, 46.1], [3.85, 0.01, 44.13], [3.84, 0.01, 42.16], [3.85, 2.86, 41.82], [3.85, 0.01, 39.58], [3.85, 2.86, 39.24], [3.85, 2.86, 37.26], [3.85, 2.86, 35.27], [3.85, 0.01, 34.93], [3.85, 2.86, 32.69], [3.84, -0.01, 32.3], [3.8, -0.08, 30.33], [3.8, -0.1, 28.36], [3.92, 2.72, 28.17], [1.0, 0.02, 46.46], [1.01, 2.87, 46.1], [1.0, 2.86, 44.13], [0.99, 2.86, 42.16], [1.0, 0.01, 41.82], [1.0, 2.86, 39.58], [1.0, 0.01, 39.24], [1.0, 0.01, 37.26], [1.0, 0.01, 35.27], [1.0, 2.86, 34.93], [1.0, 0.01, 32.69], [1.0, 2.87, 32.4], [1.04, 2.93, 30.44], [1.06, 2.95, 28.48], [0.93, 0.11, 28.15]], "largest_force_eV_per_A": 0.026}, "notes_on_the_results": {"warnings": ["MgAl₂O₄'s bare levels, and so the dipole, are those of its partly filled plane, and may be far from a real surface's. So may the line-up, where the crystals hardly bond.", "In the slab of K₂HgO₂, the elements' potentials have shifted from the bulk's by amounts that differ by 0.27 eV, and their mean places its edges.", "The joined cell has rearranged, moving an atom of O in MgAl₂O₄ by 2.8 Å, and another search could end elsewhere.", "Alone, the slab of MgAl₂O₄ has rearranged, moving an atom of O by 2.8 Å, much as in the joined cell. Its bare levels are that slab's, and the work is measured against it.", "The comparison with measurements had each search's own bare slabs and joined cell, so it doesn't test a work that is found this way."], "why_null": "Values of valence_offset_eV, conduction_offset_eV, work_of_separation_J_per_m2, shortest_distance_across_A, interface_dipole_eV, alignment and bonding that aren't known to be sound are left out."}, "run_times": ["structure search with the learned potential PET-MAD and D3 (93 atoms): 208 s on 16 vCPUs (Intel Xeon).", "r²SCAN+rVV10 potentials and edges of a bulk crystal in our DFT code, 2 runs (5 to 14 atoms): 4 to 7 s each on 16 vCPUs (AMD EPYC).", "HSE06 band edges of a bulk crystal in our DFT code, 2 runs (5 to 14 atoms): 10 to 11 s each on 16 vCPUs (AMD EPYC, Intel Xeon).", "r²SCAN+rVV10 relaxation of a slab in our DFT code, 3 runs (30 to 93 atoms): 41 to 219 s each on 16 vCPUs (AMD EPYC).", "r²SCAN+rVV10 single point of a slab in our DFT code, 3 runs (30 to 93 atoms): 10 to 57 s each on 16 vCPUs (AMD EPYC).", "r²SCAN+rVV10 single point of the table's slab in our DFT code (63 atoms): 21 s on 16 vCPUs (AMD EPYC).", "r²SCAN+rVV10 single point of a slab in our DFT code, 4 runs (30 to 93 atoms): 34 to 269 s each on 8 vCPUs (AMD EPYC, Intel Xeon).", "potentials and band edges of a bulk crystal in our DFT code, in r²SCAN+rVV10, 2 runs (5 to 14 atoms): 5 to 9 s each on 16 vCPUs (AMD EPYC).", "search of a film's placings with the learned potential PET-MAD and D3 (93 atoms): 40 s on 16 vCPUs (AMD EPYC).", "r²SCAN+rVV10 relaxation of a slab in our DFT code (93 atoms): 187 s on 16 vCPUs (Intel Xeon).", "HSE06 band edges of MgAl₂O₄, at listed points and over the zone, in our DFT code (14 atoms): 17 s on 16 vCPUs (AMD EPYC).", "HSE06 band edges of K₂HgO₂, at listed points and over the zone, in our DFT code (5 atoms): 9 s on 16 vCPUs (AMD EPYC)."]}